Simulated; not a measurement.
{"material": "Imm2 Cu₂SnTe₃(010) on P4/nmm BaHfN₂(001)", "family": "metals on semiconductors and insulators", "design": {"substrate": "BaHfN2", "film": "Cu2SnTe3", "fit": 1}, "method": "One abrupt interface between two stoichiometric slabs in vacuum, at 0 K, with the film strained to the substrate. Indices are on the axes of each space group's standard setting. Each crystal was relaxed beforehand in r²SCAN+rVV10 in VASP. The learned potential PET-MAD ranked its faces and endings, and with D3 chose the arrangement, and but for magnetic metals and some other magnets set the film's thinning and inner displacements and each slab's far face, which DFT holds as they are. r²SCAN+rVV10 in our DFT code (PAW, 480 eV, dipole correction) relaxed up to 6 Å on each side of the interface, and the same atoms of each slab alone, for up to three pairs of endings. The values are those of the pair with the highest work of separation less the cost of its two cuts, which is the potential's less what the bare slabs gain in DFT. Band edges are those of the unstrained bulk crystals in HSE06, plus any spin–orbit shift from r²SCAN in VASP, lined up by the atoms' potentials in each slab's middle, and followed to the interface along any field there.", "check_against_measurements": {"summary": "The barriers were compared with published measurements on 249 pairs, whatever face was measured and with a pair's two barriers related by its measured gap, and were 0.45 eV off for electrons and 0.53 for holes (root mean square), with the largest misses on wide gaps. Their differences between two substrates under one metal beat predicting none, though for electrons only narrowly without the gaps of over 5 eV, but those between two metals on one substrate didn't: they were 0.44 eV off against 0.38, though 70% of those measured at 0.2 eV or more had the right sign. The works were compared with those of 62 pairs, mostly from liquid drops on ceramics or glass and then raised by 28% (the median by which the solid metals' calculated surface energies exceed their liquids' measured surface tensions), and were 0.76 J/m² too high on average, most of all on nitrides, SiC and diamond, and their differences were worse than predicting none (1.04 against 0.54 J/m²). The dipole is unchecked. Where two metals' barriers were calculated to differ by 0.65 eV or more, the measured difference was typically a third of that, so a ranking of metals is the calculation's, and may not hold in real contacts. The 25 electron barriers that were calculated at 0.6 eV or less, with 1.5 eV or more for holes, were 0.5 eV too low on average. About a fifth of the library was added after this comparison: most of its magnets, ordered alloys and semimetals, every crystal of over 24 atoms, and those with Pr, Nd or a noble gas. Eleven electron barriers with those metals, seven of them Cr's, were then 0.77 eV off, or 0.43 without Cr on BN, which was 2.2 eV too low. Three more were stopped unfinished.", "properties": {"electron barrier": {"bar": "missed, with an error in a change of substrate of 0.63 eV, against a bar of 0.40 and 1.31 for predicting no change", "least_change_taken_as_resolved": "0.65 eV"}, "hole barrier": {"bar": "missed, with an error in a change of substrate of 0.80 eV, against a bar of 0.40 and 1.71 for predicting no change", "least_change_taken_as_resolved": "0.8 eV"}}, "failed": {"a barrier's change between two metals on one substrate": "an error of 0.44 eV, against a bar of 0.40 and 0.38 for predicting no change", "work of separation": "an error in a change of 1.04 J/m², against a bar of 0.45 and 0.54 for predicting no change"}}, "known_limit": "Against measurements of liquid metals on crystals with a gap, this method's works of separation did worse than predicting no change. They are those of ideal, clean faces, and can be many times the measured ones, above all on diamond, SiC and nitrides.", "warnings": ["Nothing tests how far the two crystals would react in time, or whether this interface could be grown. Other faces, endings or oxygen contents can give very different values."], "caution": "Some of these results are doubtful; see the notes after them.", "substrate": {"formula": "BaHfN2", "space_group": "P4/nmm", "lattice_lengths_A": [4.123, 4.123, 8.356], "face": "(001)", "cells_in_the_ending": 1, "outer_planes_before_relaxing": "BaN, Hf at 2.2 Å, N₂ at 2.9 Å", "on_the_relaxed_bare_face": "each element's outermost atom lies at a depth of 0.0 Å for Ba, 0.3 Å for N and 2.2 Å for Hf", "hse06_gap_eV": 2.14, "r2scan_rvv10_gap_without_spin_orbit_coupling_eV": 1.6, "spin_orbit_coupling_included": true, "bare_ionisation_energy_eV": 2.51, "bare_electron_affinity_eV": 0.37}, "film": {"formula": "Cu2SnTe3", "space_group": "Imm2", "lattice_lengths_A": [4.349, 12.919, 6.039], "face": "(010)", "cells_in_the_ending": 1, "outer_planes_before_relaxing": "CuTe, SnTe at 2.3 Å", "on_the_relaxed_bare_face": "each element's outermost atom lies at a depth of 0.0 Å for Te, 0.7 Å for Cu and 2.4 Å for Sn", "note": "The lattice lengths are the unstrained crystal's, and the bare levels the strained film's.", "bare_work_function_eV": 4.53}, "fit": "4 cells of Cu₂SnTe₃(010) on 6 of BaHfN₂(001), with [001] along [110], in 102.0 Å² and 192 atoms; the film is strained by +0.5% and −3.5% in the plane and +1.8% along its normal", "values": {"electron_barrier_eV": 1.36, "hole_barrier_eV": 0.78, "work_of_separation_J_per_m2": 0.78, "shortest_distance_across_A": 2.09, "interface_dipole_eV": 2.8}, "standard_errors": {"electron_barrier_eV": 0.11, "hole_barrier_eV": 0.11, "interface_dipole_eV": 0.11}, "definitions": {"electron_barrier_eV": "The substrate's conduction edge less the Fermi level.", "hole_barrier_eV": "The Fermi level less the substrate's valence edge.", "work_of_separation_J_per_m2": "The energy to part the interface into two relaxed slabs, with the film still strained.", "shortest_distance_across_A": "The shortest distance between an atom of the substrate and one of the film.", "interface_dipole_eV": "How far joining raises the film's levels against the substrate's, from where a common vacuum level puts them.", "standard_errors": "Rough allowances for tied endings, a field in a slab, charge in r²SCAN's bands or a semimetal's gap on the k-mesh. They aren't statistical, and leave out the method's own error."}, "search": ["the learned potential PET-MAD, with D3's dispersion, relaxed 32 placings, and has a work of separation of 0.82 J/m² for this one", "BaHfN₂ ends, before relaxing and in one cell of its face, in BaN, Hf at 2.2 Å, N₂ at 2.9 Å", "Cu₂SnTe₃ ends, before relaxing and in one cell of its face, in CuTe, SnTe at 2.3 Å"], "other_endings": [], "bonding": "shortest distance across 2.09 Å (Te–N, the film's atom first); contacts within 1.17 times their covalent radii and 0.7 Å of both atoms' shortest: Te–N 2.0 per nm² at 2.09–2.18 Å, Te–Ba 5.9 per nm² at 3.39–4.00 Å, Cu–Ba 5.9 per nm² at 3.50–4.04 Å", "structure": {"cell_A": [[4.123, 4.123, 0.0], [-12.368, 12.368, 0.0], [0.0, 0.0, 50.4]], "symbols": "Ba N Hf N N Hf N Ba Ba N Hf N N Hf N Ba Ba N Hf N N Hf N Ba Ba N Hf N N Hf N Ba Ba N Hf N N Hf N Ba Ba N Hf N N Hf N Ba Ba N Hf N N Hf N Ba Ba N Hf N N Hf N Ba Ba N Hf N N Hf N Ba Ba N Hf N N Hf N Ba Ba N Hf N N Hf N Ba Ba N Hf N N Hf N Ba Ba N Hf N N Hf N Ba Ba N Hf N N Hf N Ba Ba N Hf N N Hf N Ba Ba N Hf N N Hf N Ba Ba N Hf N N Hf N Ba Ba N Hf N N Hf N Ba Te Cu Sn Te Cu Te Te Cu Sn Te Cu Te Te Cu Sn Te Cu Te Te Cu Sn Te Cu Te Te Cu Sn Te Cu Te Te Cu Sn Te Cu Te Te Cu Sn Te Cu Te Te Cu Sn Te Cu Te", "substrate_atoms": 144, "positions_from_the_learned_potential_A": [[-8.24, 10.3, 6.68], [-6.19, 8.24, 7.03], [-6.18, 8.24, 8.99], [-4.12, 12.37, 9.71], [-6.18, 10.3, 9.72], [-8.24, 10.31, 10.43], [-8.25, 10.31, 12.4], [-6.18, 8.25, 12.62], [-8.25, 10.31, 15.15], [-6.18, 8.25, 15.37], [-6.18, 8.25, 17.35], [-8.25, 8.25, 18.07], [-6.18, 10.31, 18.07], [-8.25, 10.31, 18.78], [-8.25, 10.31, 20.76], [-6.18, 8.25, 20.98], [-8.25, 10.31, 23.51], [-6.18, 8.25, 23.73], [-6.18, 8.24, 25.72], [-8.23, 8.25, 26.41], [-6.18, 10.3, 26.39], [-8.24, 10.33, 27.11], [-8.27, 10.36, 29.06], [-6.37, 8.56, 29.76], [-8.24, 14.43, 6.68], [-6.19, 12.36, 7.03], [-6.18, 12.37, 8.99], [-8.25, 12.37, 9.71], [-6.18, 14.43, 9.72], [-8.24, 14.43, 10.43], [-8.25, 14.43, 12.4], [-6.18, 12.37, 12.62], [-8.25, 14.43, 15.15], [-6.18, 12.37, 15.37], [-6.18, 12.37, 17.35], [-8.25, 12.37, 18.07], [-10.31, 10.31, 18.07], [-8.25, 14.43, 18.78], [-8.25, 14.43, 20.76], [-6.18, 12.37, 20.98], [-8.25, 14.43, 23.51], [-6.18, 12.37, 23.73], [-6.16, 12.37, 25.7], [-8.22, 12.38, 26.38], [-10.28, 10.32, 26.36], [-8.22, 14.46, 27.08], [-8.17, 14.52, 29.02], [-6.27, 12.51, 29.45], [-4.12, 6.18, 6.68], [-2.07, 4.12, 7.03], [-2.06, 4.12, 8.99], [0.0, 8.24, 9.71], [-2.06, 6.18, 9.72], [-4.12, 6.18, 10.43], [-4.12, 6.18, 12.4], [-2.06, 4.12, 12.62], [-4.12, 6.18, 15.15], [-2.06, 4.12, 15.37], [-2.06, 4.12, 17.35], [-0.0, 8.25, 18.07], [-2.06, 6.18, 18.07], [-4.12, 6.18, 18.78], [-4.12, 6.18, 20.76], [-2.06, 4.12, 20.98], [-4.12, 6.18, 23.51], [-2.06, 4.12, 23.73], [-2.07, 4.13, 25.72], [-0.02, 8.26, 26.42], [-2.11, 6.18, 26.45], [-4.15, 6.16, 27.21], [-4.2, 6.11, 29.24], [-1.74, 3.95, 29.75], [-4.12, 10.3, 6.68], [-2.07, 8.24, 7.03], [-2.06, 8.24, 8.99], [-4.12, 8.24, 9.71], [-2.06, 10.3, 9.72], [-4.12, 10.31, 10.43], [-4.12, 10.31, 12.4], [-2.06, 8.25, 12.62], [-4.12, 10.31, 15.15], [-2.06, 8.25, 15.37], [-2.06, 8.25, 17.35], [-4.12, 8.25, 18.07], [-6.18, 6.18, 18.07], [-4.12, 10.31, 18.78], [-4.12, 10.31, 20.76], [-2.06, 8.25, 20.98], [-4.12, 10.31, 23.51], [-2.06, 8.25, 23.73], [-2.08, 8.23, 25.72], [-4.12, 8.2, 26.46], [-2.04, 10.29, 26.42], [-4.12, 10.3, 27.16], [-4.16, 10.29, 29.09], [-2.09, 8.19, 29.57], [0.0, 2.06, 6.68], [-10.31, 12.36, 7.03], [-10.31, 12.37, 8.99], [-8.25, 16.49, 9.71], [-10.31, 14.43, 9.72], [0.0, 2.06, 10.43], [-0.0, 2.06, 12.4], [-10.31, 12.37, 12.62], [-0.0, 2.06, 15.15], [-10.31, 12.37, 15.37], [-10.31, 12.37, 17.35], [0.0, 0.0, 18.07], [2.06, 2.06, 18.07], [-0.0, 2.06, 18.78], [-0.0, 2.06, 20.76], [-10.31, 12.37, 20.98], [-0.0, 2.06, 23.51], [-10.31, 12.37, 23.73], [-10.29, 12.38, 25.7], [0.01, 0.02, 26.35], [2.07, 2.08, 26.38], [0.02, 2.06, 27.11], [0.06, 2.04, 29.06], [-10.29, 12.39, 29.68], [0.0, 6.18, 6.68], [2.05, 4.12, 7.03], [2.06, 4.12, 8.99], [0.0, 4.12, 9.71], [2.06, 6.18, 9.72], [0.0, 6.18, 10.43], [-0.0, 6.18, 12.4], [2.06, 4.12, 12.62], [-0.0, 6.18, 15.15], [2.06, 4.12, 15.37], [2.06, 4.12, 17.35], [-0.0, 4.12, 18.07], [2.06, 6.18, 18.07], [-0.0, 6.18, 18.78], [-0.0, 6.18, 20.76], [2.06, 4.12, 20.98], [-0.0, 6.18, 23.51], [2.06, 4.12, 23.73], [2.06, 4.14, 25.7], [-0.01, 4.13, 26.39], [-2.06, 2.07, 26.42], [-0.01, 6.19, 27.16], [-0.07, 6.16, 29.08], [2.21, 4.04, 29.46], [-2.48, 4.73, 43.72], [-0.2, 3.91, 43.02], [-3.35, 3.86, 41.26], [-2.06, 8.25, 41.2], [-2.97, 7.35, 38.98], [-2.34, 4.88, 38.87], [-1.88, 8.45, 36.95], [-3.52, 3.79, 36.91], [0.13, 4.37, 34.71], [-2.66, 4.9, 34.74], [-3.85, 3.91, 32.7], [0.8, 5.53, 32.24], [-5.57, 7.82, 43.72], [-3.29, 7.0, 43.02], [-6.44, 6.95, 41.26], [-5.15, 11.34, 41.2], [-6.06, 10.44, 38.98], [-5.44, 7.98, 38.87], [-4.89, 11.57, 37.01], [-6.54, 6.8, 36.91], [-2.46, 7.87, 34.25], [-5.42, 7.66, 34.74], [-6.38, 6.45, 32.7], [-4.19, 6.11, 31.32], [-8.66, 10.91, 43.72], [-6.39, 10.1, 43.02], [-9.54, 10.05, 41.26], [-8.25, 14.43, 41.2], [-9.16, 13.53, 38.98], [-8.53, 11.07, 38.87], [-8.03, 14.66, 36.99], [-9.67, 9.91, 36.89], [-5.93, 10.46, 34.68], [-8.79, 10.7, 34.59], [-5.85, 13.4, 32.8], [-4.75, 11.08, 32.19], [0.61, 1.64, 43.72], [-9.48, 13.19, 43.02], [-0.26, 0.77, 41.26], [1.03, 5.15, 41.2], [0.12, 4.25, 38.98], [0.75, 1.79, 38.87], [1.25, 5.44, 37.01], [-0.42, 0.65, 36.89], [-9.1, 13.57, 34.65], [0.41, 1.51, 34.6], [3.14, 4.43, 32.79], [-8.22, 14.43, 32.1]], "relaxed_positions_A": [[-8.24, 10.3, 6.68], [-6.19, 8.24, 7.03], [-6.18, 8.24, 8.99], [-4.12, 12.37, 9.71], [-6.18, 10.3, 9.72], [-8.24, 10.31, 10.43], [-8.25, 10.31, 12.4], [-6.18, 8.25, 12.62], [-8.25, 10.31, 15.15], [-6.18, 8.25, 15.37], [-6.18, 8.25, 17.35], [-8.25, 8.25, 18.07], [-6.18, 10.31, 18.07], [-8.25, 10.31, 18.78], [-8.25, 10.31, 20.76], [-6.18, 8.25, 20.98], [-8.25, 10.31, 23.51], [-6.18, 8.25, 23.73], [-6.18, 8.24, 25.71], [-8.25, 8.25, 26.39], [-6.18, 10.31, 26.38], [-8.24, 10.32, 27.1], [-8.24, 10.31, 29.05], [-6.33, 8.5, 29.69], [-8.24, 14.43, 6.68], [-6.19, 12.36, 7.03], [-6.18, 12.37, 8.99], [-8.25, 12.37, 9.71], [-6.18, 14.43, 9.72], [-8.24, 14.43, 10.43], [-8.25, 14.43, 12.4], [-6.18, 12.37, 12.62], [-8.25, 14.43, 15.15], [-6.18, 12.37, 15.37], [-6.18, 12.37, 17.35], [-8.25, 12.37, 18.07], [-10.31, 10.31, 18.07], [-8.25, 14.43, 18.78], [-8.25, 14.43, 20.76], [-6.18, 12.37, 20.98], [-8.25, 14.43, 23.51], [-6.18, 12.37, 23.73], [-6.18, 12.37, 25.7], [-8.23, 12.41, 26.44], [-10.32, 10.32, 26.4], [-8.22, 14.46, 27.15], [-8.15, 14.52, 29.16], [-6.11, 12.31, 29.33], [-4.12, 6.18, 6.68], [-2.07, 4.12, 7.03], [-2.06, 4.12, 8.99], [0.0, 8.24, 9.71], [-2.06, 6.18, 9.72], [-4.12, 6.18, 10.43], [-4.12, 6.18, 12.4], [-2.06, 4.12, 12.62], [-4.12, 6.18, 15.15], [-2.06, 4.12, 15.37], [-2.06, 4.12, 17.35], [0.0, 8.25, 18.07], [-2.06, 6.18, 18.07], [-4.12, 6.18, 18.78], [-4.12, 6.18, 20.76], [-2.06, 4.12, 20.98], [-4.12, 6.18, 23.51], [-2.06, 4.12, 23.73], [-2.07, 4.12, 25.71], [-0.02, 8.26, 26.39], [-2.11, 6.18, 26.44], [-4.16, 6.15, 27.18], [-4.22, 6.09, 29.2], [-1.8, 3.98, 29.68], [-4.12, 10.3, 6.68], [-2.07, 8.24, 7.03], [-2.06, 8.24, 8.99], [-4.12, 8.24, 9.71], [-2.06, 10.3, 9.72], [-4.12, 10.31, 10.43], [-4.12, 10.31, 12.4], [-2.06, 8.25, 12.62], [-4.12, 10.31, 15.15], [-2.06, 8.25, 15.37], [-2.06, 8.25, 17.35], [-4.12, 8.25, 18.07], [-6.18, 6.18, 18.07], [-4.12, 10.31, 18.78], [-4.12, 10.31, 20.76], [-2.06, 8.25, 20.98], [-4.12, 10.31, 23.51], [-2.06, 8.25, 23.73], [-2.08, 8.23, 25.7], [-4.13, 8.2, 26.44], [-2.04, 10.29, 26.39], [-4.11, 10.29, 27.11], [-4.14, 10.3, 29.05], [-2.13, 8.17, 29.47], [0.0, 2.06, 6.68], [-10.31, 12.36, 7.03], [-10.31, 12.37, 8.99], [-8.25, 16.49, 9.71], [-10.31, 14.43, 9.72], [0.0, 2.06, 10.43], [0.0, 2.06, 12.4], [-10.31, 12.37, 12.62], [0.0, 2.06, 15.15], [-10.31, 12.37, 15.37], [-10.31, 12.37, 17.35], [0.0, 0.0, 18.07], [2.06, 2.06, 18.07], [0.0, 2.06, 18.78], [0.0, 2.06, 20.76], [-10.31, 12.37, 20.98], [0.0, 2.06, 23.51], [-10.31, 12.37, 23.73], [-10.29, 12.38, 25.7], [0.02, -0.01, 26.4], [2.1, 2.07, 26.44], [0.01, 2.07, 27.1], [0.01, 2.06, 29.05], [-10.26, 12.41, 29.49], [0.0, 6.18, 6.68], [2.05, 4.12, 7.03], [2.06, 4.12, 8.99], [0.0, 4.12, 9.71], [2.06, 6.18, 9.72], [0.0, 6.18, 10.43], [0.0, 6.18, 12.4], [2.06, 4.12, 12.62], [0.0, 6.18, 15.15], [2.06, 4.12, 15.37], [2.06, 4.12, 17.35], [0.0, 4.12, 18.07], [2.06, 6.18, 18.07], [0.0, 6.18, 18.78], [0.0, 6.18, 20.76], [2.06, 4.12, 20.98], [0.0, 6.18, 23.51], [2.06, 4.12, 23.73], [2.06, 4.13, 25.69], [0.0, 4.12, 26.38], [-2.06, 2.06, 26.39], [-0.02, 6.19, 27.11], [-0.02, 6.16, 29.04], [2.01, 4.2, 29.33], [-2.54, 4.68, 43.6], [-0.26, 3.86, 42.9], [-3.41, 3.81, 41.15], [-2.12, 8.2, 41.09], [-3.03, 7.3, 38.86], [-2.4, 4.84, 38.75], [-1.92, 8.4, 36.87], [-3.58, 3.69, 36.82], [0.07, 4.22, 34.65], [-2.69, 4.89, 34.7], [-3.74, 3.86, 32.63], [0.87, 5.47, 32.26], [-5.63, 7.77, 43.6], [-3.35, 6.95, 42.9], [-6.5, 6.9, 41.15], [-5.21, 11.29, 41.09], [-6.12, 10.39, 38.86], [-5.49, 7.93, 38.75], [-4.96, 11.56, 36.89], [-6.64, 6.73, 36.83], [-2.53, 7.86, 34.18], [-5.47, 7.62, 34.7], [-6.46, 6.45, 32.66], [-4.24, 6.05, 31.29], [-8.72, 10.86, 43.6], [-6.44, 10.05, 42.9], [-9.59, 10.0, 41.15], [-8.3, 14.38, 41.09], [-9.21, 13.48, 38.86], [-8.58, 11.02, 38.75], [-8.1, 14.59, 36.89], [-9.74, 9.9, 36.74], [-6.11, 10.38, 34.64], [-8.94, 10.85, 34.45], [-5.91, 13.58, 32.59], [-4.84, 11.15, 32.26], [0.56, 1.59, 43.6], [-9.53, 13.14, 42.9], [-0.32, 0.72, 41.15], [0.97, 5.1, 41.09], [0.06, 4.21, 38.86], [0.69, 1.74, 38.75], [1.24, 5.37, 36.89], [-0.42, 0.58, 36.74], [-8.87, 13.82, 34.32], [0.53, 1.39, 34.45], [3.29, 4.39, 32.59], [-8.19, 14.48, 31.34]], "largest_force_eV_per_A": 0.057}, "notes_on_the_results": {"warnings": ["Cu₂SnTe₃ has few states at its Fermi level, which its faces, strain or doping can therefore move, and it's calculated without spin–orbit coupling. On this k-mesh its slab shows a gap of 0.23 eV, within which that level is unsure, and the standard errors allow half of it.", "The joined cell has rearranged, moving an atom of Te in Cu₂SnTe₃ by 2.6 Å, and another search could end elsewhere."]}, "run_times": ["structure search with the learned potential PET-MAD and D3 (192 atoms): 533 s on 16 vCPUs (AMD EPYC).", "r²SCAN+rVV10 potentials and edges of a bulk crystal in our DFT code (8 atoms): 6 s on 16 vCPUs (AMD EPYC).", "HSE06 band edges of a bulk crystal in our DFT code (8 atoms): 8 s on 16 vCPUs (Intel Xeon).", "r²SCAN+rVV10 relaxation of a slab in our DFT code, 4 runs (48 to 192 atoms): 61 to 4,508 s each on 16 vCPUs (AMD EPYC).", "r²SCAN+rVV10 single point of a slab in our DFT code (192 atoms): 629 s on 60 vCPUs (Intel Xeon).", "r²SCAN+rVV10 single point of a slab in our DFT code, 2 runs (48 to 144 atoms): 62 to 326 s each on 16 vCPUs (AMD EPYC)."]}